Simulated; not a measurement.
{"material": "amorphous Si₇₇Sr₁₄Mg₉ oxynitride with 14% N", "family": "silicate, aluminate and oxynitride glasses", "design": {"Al": 0, "Mg": 9, "Sr": 14, "La": 0, "Y": 0, "Sc": 0, "Ta": 0, "Ti": 0, "nitrogen": 14}, "nominal_atomic_percent": {"Si": 29.01, "Sr": 5.28, "Mg": 3.39, "O": 53.6, "N": 8.72}, "method": "One small cell of this glass, which a learned potential quenched from the melt. r²SCAN in the DFT code relaxed the atoms without spin, in a cell whose volume the potential had set, and HSE06 was run on the result. A gap lies between a cell's highest filled and lowest empty levels at Γ, so tail and defect states count. The formation energy is from the elements' crystals and O₂ and N₂ molecules, with no correction. The quench is many orders of magnitude faster than any real melt's, and the glass has no hydrogen or pores, so a deposited film may be denser or lighter. This composition may crystallise, unmix or lose nitrogen when it is really melted.", "check_against_measurements": "None of these values has been checked against measurements.", "atoms_in_the_cell": {"Mg": 3, "N": 6, "O": 42, "Si": 22, "Sr": 4}, "shows_crystalline_order": false, "formation_energy_ev_per_atom": -2.715, "r2scan_gap_ev": 3.58, "hse06_gap_ev": 4.486, "relaxation": {"converged": true, "steps": 7, "energy_change_ev": -0.105, "largest_force_left_ev_per_angstrom": 0.038}, "structure_from_the_learned_potential": {"cubic_cell_side_angstrom": 10.238, "positions_angstrom": {"Mg": [[3.569, 6.555, 1.524], [8.449, 1.263, 3.005], [7.958, 9.811, 4.965]], "N": [[3.895, 7.794, 8.818], [2.398, 10.119, 4.724], [2.575, 8.035, 2.607], [4.501, 0.108, 9.971], [5.476, 6.223, 0.38], [6.903, 8.089, 5.578]], "O": [[9.99, 1.982, 0.164], [10.055, 7.368, 2.084], [2.179, 6.368, 7.414], [1.363, 5.96, 3.776], [8.143, 0.424, 6.706], [3.484, 2.465, 0.854], [4.52, 1.539, 5.656], [7.522, 1.437, 0.992], [9.794, 9.75, 1.101], [4.28, 5.12, 8.249], [4.64, 8.894, 4.214], [5.283, 6.181, 4.812], [7.933, 3.143, 3.006], [1.841, 0.491, 0.256], [9.676, 2.726, 6.904], [3.572, 10.02, 7.329], [6.686, 1.064, 4.144], [7.769, 7.888, 0.878], [9.187, 5.313, 4.755], [1.813, 3.879, 7.573], [10.174, 4.351, 2.463], [6.357, 6.733, 7.955], [3.912, 5.023, 2.854], [3.465, 4.66, 5.694], [5.451, 3.566, 4.358], [8.159, 9.365, 2.956], [3.679, 0.258, 2.292], [0.436, 8.372, 4.28], [6.986, 2.712, 6.253], [8.589, 8.158, 7.761], [0.462, 9.399, 6.534], [2.278, 6.183, 10.183], [0.903, 8.052, 8.769], [6.035, 9.253, 8.05], [1.922, 1.648, 6.487], [7.89, 2.315, 8.684], [0.989, 3.615, 4.948], [7.555, 5.56, 2.146], [9.824, 0.601, 4.408], [8.406, 3.9, 0.484], [6.038, 7.51, 2.749], [9.934, 0.026, 8.815]], "Si": [[5.753, 7.715, 4.397], [3.242, 9.345, 3.425], [3.385, 0.848, 0.712], [5.039, 6.477, 8.969], [0.7, 9.812, 4.975], [0.989, 2.955, 6.438], [6.696, 6.741, 1.428], [2.27, 7.162, 8.869], [8.224, 1.929, 7.121], [2.99, 4.996, 7.205], [8.366, 2.336, 10.213], [4.39, 4.862, 4.37], [3.171, 0.689, 6.048], [4.472, 9.433, 8.584], [1.096, 7.438, 3.144], [5.929, 2.13, 5.086], [8.569, 4.276, 2.099], [0.27, 4.805, 4.075], [6.987, 8.179, 7.294], [0.273, 0.425, 0.007], [8.975, 8.55, 1.824], [10.04, 8.918, 7.905]], "Sr": [[5.55, 3.537, 1.64], [6.049, 9.884, 1.681], [1.588, 3.865, 0.281], [7.359, 5.238, 6.039]]}}, "structure_relaxed_by_dft": {"cubic_cell_side_angstrom": 10.238, "positions_angstrom": {"Mg": [[3.552, 6.572, 1.508], [8.434, 1.274, 3.042], [7.985, 9.8, 4.973]], "N": [[3.893, 7.803, 8.811], [2.403, 10.133, 4.694], [2.563, 8.048, 2.611], [4.489, 0.121, 9.942], [5.46, 6.247, 0.374], [6.911, 8.1, 5.577]], "O": [[9.995, 1.924, 0.211], [10.047, 7.327, 2.118], [2.162, 6.378, 7.393], [1.366, 5.978, 3.802], [8.141, 0.418, 6.706], [3.436, 2.455, 0.85], [4.523, 1.559, 5.656], [7.491, 1.459, 1.0], [9.792, 9.684, 1.095], [4.292, 5.144, 8.218], [4.672, 8.92, 4.182], [5.254, 6.207, 4.843], [7.926, 3.139, 2.995], [1.839, 0.427, 0.288], [9.688, 2.713, 6.905], [3.574, 10.017, 7.291], [6.692, 1.09, 4.167], [7.771, 7.855, 0.9], [9.164, 5.329, 4.749], [1.823, 3.885, 7.561], [10.171, 4.367, 2.482], [6.373, 6.747, 7.956], [3.934, 5.021, 2.851], [3.444, 4.668, 5.679], [5.476, 3.601, 4.395], [8.156, 9.358, 2.966], [3.734, 0.25, 2.264], [0.398, 8.413, 4.26], [7.002, 2.722, 6.289], [8.593, 8.168, 7.751], [0.463, 9.412, 6.516], [2.268, 6.163, 10.152], [0.912, 8.075, 8.766], [6.039, 9.273, 8.04], [1.921, 1.644, 6.472], [7.914, 2.294, 8.7], [0.972, 3.635, 4.955], [7.536, 5.517, 2.135], [9.817, 0.633, 4.427], [8.478, 3.884, 0.488], [6.034, 7.469, 2.756], [9.934, 0.031, 8.811]], "Si": [[5.757, 7.723, 4.401], [3.264, 9.355, 3.405], [3.375, 0.837, 0.696], [5.043, 6.493, 8.95], [0.7, 9.842, 4.959], [0.993, 2.953, 6.431], [6.695, 6.713, 1.433], [2.265, 7.162, 8.847], [8.24, 1.915, 7.135], [2.986, 5.014, 7.196], [8.392, 2.318, 10.234], [4.394, 4.884, 4.378], [3.177, 0.696, 6.024], [4.47, 9.448, 8.554], [1.094, 7.457, 3.17], [5.942, 2.148, 5.12], [8.572, 4.262, 2.109], [0.256, 4.833, 4.095], [6.988, 8.196, 7.285], [0.28, 0.369, 0.022], [8.975, 8.517, 1.857], [10.044, 8.934, 7.888]], "Sr": [[5.528, 3.464, 1.677], [6.078, 9.835, 1.579], [1.517, 3.848, 0.34], [7.334, 5.241, 6.035]]}}, "run_times": ["a learned potential's quench at 7 K/ps in LAMMPS, 4 melts to a run, 4 runs (398 to 401 atoms): 4,617 to 4,761 s each on 4 vCPUs (AMD EPYC).", "a learned potential's quench of 6 small cells in LAMMPS (77 atoms): 247 s on 4 vCPUs (AMD EPYC).", "r²SCAN relaxation, 6 runs (77 to 82 atoms): 56 to 73 s each on 16 vCPUs (Intel Xeon).", "r²SCAN single point, 6 runs (77 to 82 atoms): 7 to 16 s each on 16 vCPUs (AMD EPYC, Intel Xeon).", "HSE06 single point, 6 runs (77 to 82 atoms): 19 to 63 s each on 16 vCPUs (Intel Xeon)."]}